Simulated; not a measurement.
{"formula": "GeTaF7", "space_group": "P2_1", "property": "orbital make-up of the electronic states", "method": {"name": "r²SCAN+rVV10, with Löwdin's projections of the states", "program": "our DFT code", "known_error": "In our tests on 61 crystals, our DFT code and VASP agreed within 0.05 eV on a centre and 1 point on a share nine times in ten, but another choice of orbitals often changes a share by 10 to 60% of itself, and typically moves a centre by 0.1 eV, or by 0.3 for an early metal's d and 0.7 for a metal's p."}, "notes": ["Our DFT code projects the states on free atoms' orbitals, made orthogonal by Löwdin's method, and our own script averages over energy, so counts and shares are approximate.", "A shell's centre is the mean energy of the middle 80% of its filled states, over all its element's atoms, and its marks are the means around their 10% and 90% points. Its count includes its share of the bonds, so a formally empty shell has one too.", "What a shell has below the lowest energy that is counted, as in the 2s bands of N, O and F, is left out, so its count can be short.", "Energies are from the valence-band top, and states are counted down to −12 eV, or −17 for Ge 4s. A shell may have gaps between its marks, so its centre is a mean and needn't be a level. Weight in a distant band can pull a mark far out, and the centre too.", "The shares of the highest filled and the lowest empty state are means over any states that are degenerate with them. Those within 0.3 eV can differ, since a flatter band nearby can outweigh that state.", "The rest of the states lies in shells that aren't named, such as most elements' outer s, or in no orbital, as between the atoms. Most metals' empty p shells aren't projected on, so their neighbours' counts and shares take in part of that weight.", "These states are calculated without spin–orbit coupling, which would split Ta 5d.", "The remaining notes are on the crystal's structure and ground state.", "The gap of a halide in r²SCAN+rVV10 is typically 25 to 35% too narrow, by our tests."], "values": {"filled_shells": {"Ge 4s": {"electrons_per_atom": 1.8, "centre_eV": -3.12, "lower_mark_eV": -7.9, "upper_mark_eV": -0.1}, "Ge 4p": {"electrons_per_atom": 0.8, "centre_eV": -3.62, "lower_mark_eV": -5.9, "upper_mark_eV": -0.2}, "Ta 5d": {"electrons_per_atom": 2.0, "centre_eV": -5.06, "lower_mark_eV": -6.0, "upper_mark_eV": -3.4}, "F 2p": {"electrons_per_atom": 5.5, "centre_eV": -3.5, "lower_mark_eV": -5.6, "upper_mark_eV": -2.0}}, "shares_within_0.3_eV_of_the_valence_band_top_percent": {"Ge 4s": 46, "F 2p": 39, "Ge 4p": 10, "Ta 5d": 2, "the rest": 2}, "shares_within_0.3_eV_of_the_conduction_band_bottom_percent": {"Ta 5d": 70, "F 2p": 19, "Ge 4p": 5, "the rest": 6}, "shares_of_the_highest_filled_state_percent": {"Ge 4s": 46, "F 2p": 41, "Ge 4p": 11, "Ta 5d": 2, "the rest": 1}, "shares_of_the_lowest_empty_state_percent": {"Ta 5d": 67, "F 2p": 14, "Ge 4p": 13, "the rest": 5}}, "structure": {"cell": {"a": 4.871, "b": 7.359, "c": 6.556, "beta": 93.13}, "sites": [["Ge", "2a", 0.0981, 0, 0.1735], ["Ta", "2a", 0.4568, 0.4606, 0.2991], ["F", "2a", 0.1553, 0.4478, 0.4634], ["F", "2a", 0.1969, 0.6088, 0.137], ["F", "2a", 0.2188, 0.2554, 0.1529], ["F", "2a", 0.306, 0.7593, 0.6815], ["F", "2a", 0.3282, 0.1691, 0.6996], ["F", "2a", 0.3783, 0.9759, 0.403], ["F", "2a", 0.3959, 0.9479, -0.0052]], "relaxed_in": "r²SCAN+rVV10", "starting_structure": "a guess, made by putting other elements into another crystal's structure, and relaxing or resizing it with learned potentials"}, "ground_state": {"method": "r²SCAN+rVV10", "program": "our DFT code", "energy_above_hull_meV_per_atom": 0, "magnetic_order": "none"}, "run_times": {"this_property": ["Our DFT code, r²SCAN+rVV10 single point with density of states (18 atoms, 80 k-points, 864-point k-mesh for the density of states): 60 s on 16 vCPUs (AMD EPYC)."]}}